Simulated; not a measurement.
{"series": "Reactions of Mo(N(CH3)2)4, by its Mo–N(CH3)2, at models of a dielectric's sites", "what_changes": "the site", "about": "These values are gathered from the members' own records, and the series may have further members that aren't given here. A pair of members is compared in the methods that have both. The methods disagree on it if two put it in opposite orders, each by more than any stated margin, and it's otherwise too close to tell if one is within that margin. Signs are counted likewise. A percentage is null where the mean size is within the margin. Agreement between methods doesn't show that they're right.", "quantities": [{"quantity": "the reaction's enthalpy at 298 K, in kJ/mol", "methods_and_checks": ["Single points in def2-TZVPD in PySCF, on ωB97X-D3(BJ) structures (or in a few cases ωB97X-V's) that the learned potential OrbMol-v2 proposed, with harmonic thermal terms. Each is one reaction of free molecules in the gas, which was listed by rule, and the pair may react faster in another way. Against measurements on small molecules, ωB97M-V missed three of our five marks. Its reaction enthalpies are off by 7 kJ/mol on average (8%) in 27 cases with no transition metal, which passed, and by 20 (24%) in 14 with one, which missed. Its 16 rates of abstraction are off threefold on average, which passed. Its 12 other rates are off twentyfold, and their changes between like cases by 106%, which missed. The worst are its only two of transition metals: Ti(NMe2)4 with NH3 is ten million times too slow, for no known reason, and Fe(CO)4 with H2, which changes spin, 20,000 times too fast. Its 20 activation energies are off by 7 kJ/mol (42%), which missed. In that order CCSD(T), which lacks that Ti case, is off by 6%, 16%, elevenfold, eightfold and 21%. Four more cases have no calculated rate. Nearly all the rates are of silanes and germanes, and none is of Mo, W, Ru, Rh or Ir, nor of an exchange between centres, a silylation, an addition to an oxo or a transfer of O. The second reactant is a small molecule that stands for one site of a surface, and its other groups only cap the bonds that would go on into the solid. It's free in the gas, so it lacks the solid's stiffness, crowding and neighbouring sites, and a cap that bends round and binds can set a value or a trend. Each molecule is taken as a monomer, though some dimerise, as many of Al's do. No site's model was checked against a measurement on a surface. So a small difference between two sites may be chance."], "members": [{"member": "a carbosilane ring of two Si (a low-k SiOCH, as cyclo[CH2SiH2CH2SiH2]), at its Si–C: Mo(N(CH3)2)4 + cyclo[CH2SiH2CH2SiH2] → Mo(CH2SiH2CH2SiH2N(CH3)2)(N(CH3)2)3", "ωB97M-V": -64.0, "PW6B95-D3(BJ)": -58.3, "PBE0-D3(BJ)": -61.8, "r²SCAN-D4": -56.4}, {"member": "a hydride on nitride (silicon nitride, as SiH(NH2)3), at its Si–H: Mo(N(CH3)2)4 + SiH(NH2)3 → MoH(N(CH3)2)3 + Si(NH2)3(N(CH3)2) (MoH(N(CH3)2)3 as a triplet)", "ωB97M-V": 6.3, "PW6B95-D3(BJ)": 16.4, "PBE0-D3(BJ)": 6.6, "r²SCAN-D4": 3.3}, {"member": "a lone silanol, in its smallest model (silica, as SiH3OH), at its H–OSiH3: Mo(N(CH3)2)4 + SiH3OH → Mo(N(CH3)2)3(OSiH3) + HN(CH3)2", "note": "Its own record has doubts.", "ωB97M-V": -29.6, "PW6B95-D3(BJ)": -31.0, "PBE0-D3(BJ)": -23.6, "r²SCAN-D4": -26.3}, {"member": "a pair of neighbouring silanols (silica, as HOSiH2OSiH2OH), at its H–OSiH2OSiH2OH: Mo(N(CH3)2)4 + HOSiH2OSiH2OH → Mo(OSiH2OSiH2OH)(N(CH3)2)3 + HN(CH3)2", "note": "Its own record has doubts.", "ωB97M-V": -58.4, "PW6B95-D3(BJ)": -58.4, "PBE0-D3(BJ)": -55.8, "r²SCAN-D4": -57.3}, {"member": "a phenolic hydroxyl (an oxidised carbon mask, or a resist, as C6H5OH), at its H–OC6H5: Mo(N(CH3)2)4 + C6H5OH → Mo(OC6H5)(N(CH3)2)3 + HN(CH3)2", "note": "Its own record has doubts.", "ωB97M-V": -28.0, "PW6B95-D3(BJ)": -29.4, "PBE0-D3(BJ)": -24.1, "r²SCAN-D4": -27.7}, {"member": "a silanol on nitride (silicon nitride, as Si(OH)(NH2)3), at its H–OSi(NH2)3: Mo(N(CH3)2)4 + Si(OH)(NH2)3 → Mo(OSi(NH2)3)(N(CH3)2)3 + HN(CH3)2 (Mo(OSi(NH2)3)(N(CH3)2)3 as a triplet)", "note": "In the product the new group has bent back and binds the metal again (Mo–N 2.39 Å, order 0.33), which lowers its enthalpy and entropy. A surface may not allow that, unless it's by a neighbouring group of the site itself. Its own record has other doubts.", "ωB97M-V": -33.7, "PW6B95-D3(BJ)": -35.3, "PBE0-D3(BJ)": -32.6, "r²SCAN-D4": -38.0}, {"member": "a silazane ring of two Si (silicon nitride, as cyclo[NHSiH2NHSiH2]), at its H–cyclo[NSiH2NHSiH2]: Mo(N(CH3)2)4 + cyclo[NHSiH2NHSiH2] → Mo(cyclo[NSiH2NHSiH2])(N(CH3)2)3 + HN(CH3)2", "note": "Its own record has doubts.", "ωB97M-V": -1.2, "PW6B95-D3(BJ)": -4.7, "PBE0-D3(BJ)": -3.7, "r²SCAN-D4": 0.9}, {"member": "a silazane ring of two Si (silicon nitride, as cyclo[NHSiH2NHSiH2]), at its Si–N: Mo(N(CH3)2)4 + cyclo[NHSiH2NHSiH2] → Mo(NHSiH2NHSiH2N(CH3)2)(N(CH3)2)3", "note": "Its own record has doubts.", "ωB97M-V": -100.1, "PW6B95-D3(BJ)": -93.1, "PBE0-D3(BJ)": -100.0, "r²SCAN-D4": -97.7}, {"member": "a siloxane ring of two Si (silica, as cyclo[OSiH2OSiH2]), at its Si–O: Mo(N(CH3)2)4 + cyclo[OSiH2OSiH2] → Mo(OSiH2OSiH2N(CH3)2)(N(CH3)2)3", "note": "Its own record has doubts.", "ωB97M-V": -134.1, "PW6B95-D3(BJ)": -129.3, "PBE0-D3(BJ)": -130.4, "r²SCAN-D4": -128.2}, {"member": "an amino group (silicon nitride, as Si(NH2)4), at its H–NHSi(NH2)3: Mo(N(CH3)2)4 + Si(NH2)4 → Mo(NHSi(NH2)3)(N(CH3)2)3 + HN(CH3)2", "note": "In the product the new group has bent back and binds the metal again (Mo–N 2.43 Å, order 0.30), which lowers its enthalpy and entropy. A surface may not allow that, unless it's by a neighbouring group of the site itself. Its own record has other doubts.", "ωB97M-V": -4.7, "PW6B95-D3(BJ)": -9.4, "PBE0-D3(BJ)": 0.3, "r²SCAN-D4": 4.9}, {"member": "an amino group (silicon nitride, as Si(NH2)4), at its Si–NH2: Mo(N(CH3)2)4 + Si(NH2)4 → Mo(N(CH3)2)3(NH2) + Si(NH2)3(N(CH3)2)", "note": "Its own record has doubts.", "ωB97M-V": 21.0, "PW6B95-D3(BJ)": 22.7, "PBE0-D3(BJ)": 23.8, "r²SCAN-D4": 26.2}, {"member": "an imide bridge (silicon nitride, as SiH3NHSiH3), at its H–N(SiH3)2: Mo(N(CH3)2)4 + SiH3NHSiH3 → Mo(N(SiH3)2)(N(CH3)2)3 + HN(CH3)2", "ωB97M-V": -5.9, "PW6B95-D3(BJ)": -12.6, "PBE0-D3(BJ)": -8.6, "r²SCAN-D4": -5.6}], "agreement": {"margin": 4.0, "all methods": {"on_each_member's_sign": {"agree": 9, "disagree": 1, "too_close_to_tell": 2}, "on_each_pair's_order": {"agree": 60, "disagree": 0, "too_close_to_tell": 6}}, "PW6B95-D3(BJ) against ωB97M-V": {"on_each_member's_sign": {"agree": 11, "disagree": 0, "too_close_to_tell": 1}, "on_each_pair's_order": {"agree": 62, "disagree": 0, "too_close_to_tell": 4}, "mean_difference": 0.833, "mean_absolute_difference_as_percent_of_the_mean_size": 10.0, "mean_absolute_difference_in_changes_between_members_as_percent_of_their_mean_size": 11.5}, "PBE0-D3(BJ) against ωB97M-V": {"on_each_member's_sign": {"agree": 10, "disagree": 0, "too_close_to_tell": 2}, "on_each_pair's_order": {"agree": 63, "disagree": 0, "too_close_to_tell": 3}, "mean_difference": 1.87, "mean_absolute_difference_as_percent_of_the_mean_size": 6.8, "mean_absolute_difference_in_changes_between_members_as_percent_of_their_mean_size": 6.1}, "r²SCAN-D4 against ωB97M-V": {"on_each_member's_sign": {"agree": 9, "disagree": 1, "too_close_to_tell": 2}, "on_each_pair's_order": {"agree": 60, "disagree": 0, "too_close_to_tell": 6}, "mean_difference": 2.54, "mean_absolute_difference_as_percent_of_the_mean_size": 9.3, "mean_absolute_difference_in_changes_between_members_as_percent_of_their_mean_size": 9.2}}}, {"quantity": "the enthalpy of the fastest path's highest saddle over the free reactants at 298 K, in kJ/mol", "methods_and_checks": ["Single points in def2-TZVPD in PySCF, on ωB97X-D3(BJ) structures (or in a few cases ωB97X-V's) that the learned potential OrbMol-v2 proposed, with harmonic thermal terms. Each is one reaction of free molecules in the gas, which was listed by rule, and the pair may react faster in another way. Against measurements on small molecules, ωB97M-V missed three of our five marks. Its reaction enthalpies are off by 7 kJ/mol on average (8%) in 27 cases with no transition metal, which passed, and by 20 (24%) in 14 with one, which missed. Its 16 rates of abstraction are off threefold on average, which passed. Its 12 other rates are off twentyfold, and their changes between like cases by 106%, which missed. The worst are its only two of transition metals: Ti(NMe2)4 with NH3 is ten million times too slow, for no known reason, and Fe(CO)4 with H2, which changes spin, 20,000 times too fast. Its 20 activation energies are off by 7 kJ/mol (42%), which missed. In that order CCSD(T), which lacks that Ti case, is off by 6%, 16%, elevenfold, eightfold and 21%. Four more cases have no calculated rate. Nearly all the rates are of silanes and germanes, and none is of Mo, W, Ru, Rh or Ir, nor of an exchange between centres, a silylation, an addition to an oxo or a transfer of O. The second reactant is a small molecule that stands for one site of a surface, and its other groups only cap the bonds that would go on into the solid. It's free in the gas, so it lacks the solid's stiffness, crowding and neighbouring sites, and a cap that bends round and binds can set a value or a trend. Each molecule is taken as a monomer, though some dimerise, as many of Al's do. No site's model was checked against a measurement on a surface. So a small difference between two sites may be chance."], "members": [{"member": "a carbosilane ring of two Si (a low-k SiOCH, as cyclo[CH2SiH2CH2SiH2]), at its Si–C: Mo(N(CH3)2)4 + cyclo[CH2SiH2CH2SiH2] → Mo(CH2SiH2CH2SiH2N(CH3)2)(N(CH3)2)3", "note": "The highest saddle is also held by another of the model's groups (Mo–H 2.05 Å, order 0.26). Unless that is a neighbouring group of the site itself, a surface may not offer it, so the saddle may lie too low.", "ωB97M-V": 47.5, "PW6B95-D3(BJ)": 36.8, "PBE0-D3(BJ)": 54.6, "r²SCAN-D4": 50.6}, {"member": "a lone silanol, in its smallest model (silica, as SiH3OH), at its H–OSiH3: Mo(N(CH3)2)4 + SiH3OH → Mo(N(CH3)2)3(OSiH3) + HN(CH3)2", "note": "Its own record has doubts.", "ωB97M-V": -16.8, "PW6B95-D3(BJ)": -14.7, "PBE0-D3(BJ)": -16.2, "r²SCAN-D4": -21.8}, {"member": "a phenolic hydroxyl (an oxidised carbon mask, or a resist, as C6H5OH), at its H–OC6H5: Mo(N(CH3)2)4 + C6H5OH → Mo(OC6H5)(N(CH3)2)3 + HN(CH3)2", "note": "Its own record has doubts.", "ωB97M-V": -16.4, "PW6B95-D3(BJ)": -11.6, "PBE0-D3(BJ)": -17.1, "r²SCAN-D4": -23.0}, {"member": "a silazane ring of two Si (silicon nitride, as cyclo[NHSiH2NHSiH2]), at its H–cyclo[NSiH2NHSiH2]: Mo(N(CH3)2)4 + cyclo[NHSiH2NHSiH2] → Mo(cyclo[NSiH2NHSiH2])(N(CH3)2)3 + HN(CH3)2", "note": "Its own record has doubts.", "ωB97M-V": 42.8, "PW6B95-D3(BJ)": 41.3, "PBE0-D3(BJ)": 39.6, "r²SCAN-D4": 41.7}, {"member": "a silazane ring of two Si (silicon nitride, as cyclo[NHSiH2NHSiH2]), at its Si–N: Mo(N(CH3)2)4 + cyclo[NHSiH2NHSiH2] → Mo(NHSiH2NHSiH2N(CH3)2)(N(CH3)2)3", "note": "Its own record has doubts.", "ωB97M-V": -5.1, "PW6B95-D3(BJ)": -6.8, "PBE0-D3(BJ)": -4.8, "r²SCAN-D4": -1.8}, {"member": "a siloxane ring of two Si (silica, as cyclo[OSiH2OSiH2]), at its Si–O: Mo(N(CH3)2)4 + cyclo[OSiH2OSiH2] → Mo(OSiH2OSiH2N(CH3)2)(N(CH3)2)3", "note": "Its own record has doubts.", "ωB97M-V": -72.5, "PW6B95-D3(BJ)": -73.2, "PBE0-D3(BJ)": -61.0, "r²SCAN-D4": -60.7}, {"member": "an amino group (silicon nitride, as Si(NH2)4), at its H–NHSi(NH2)3: Mo(N(CH3)2)4 + Si(NH2)4 → Mo(NHSi(NH2)3)(N(CH3)2)3 + HN(CH3)2", "note": "The highest saddle is also held by another of the model's groups (Mo–N 2.38 Å, order 0.34). Unless that is a neighbouring group of the site itself, a surface may not offer it, so the saddle may lie too low. Its own record has other doubts.", "ωB97M-V": 22.7, "PW6B95-D3(BJ)": 24.9, "PBE0-D3(BJ)": 34.2, "r²SCAN-D4": 28.4}, {"member": "an imide bridge (silicon nitride, as SiH3NHSiH3), at its H–N(SiH3)2: Mo(N(CH3)2)4 + SiH3NHSiH3 → Mo(N(SiH3)2)(N(CH3)2)3 + HN(CH3)2", "ωB97M-V": 38.0, "PW6B95-D3(BJ)": 31.3, "PBE0-D3(BJ)": 32.2, "r²SCAN-D4": 33.4}], "agreement": {"margin": 4.0, "all methods": {"on_each_member's_sign": {"agree": 7, "disagree": 0, "too_close_to_tell": 1}, "on_each_pair's_order": {"agree": 25, "disagree": 1, "too_close_to_tell": 2}}, "PW6B95-D3(BJ) against ωB97M-V": {"on_each_member's_sign": {"agree": 8, "disagree": 0}, "on_each_pair's_order": {"agree": 26, "disagree": 1, "too_close_to_tell": 1}, "mean_difference": -1.53, "mean_absolute_difference_as_percent_of_the_mean_size": 11.6, "mean_absolute_difference_in_changes_between_members_as_percent_of_their_mean_size": 12.4}, "PBE0-D3(BJ) against ωB97M-V": {"on_each_member's_sign": {"agree": 8, "disagree": 0}, "on_each_pair's_order": {"agree": 26, "disagree": 0, "too_close_to_tell": 2}, "mean_difference": 2.66, "mean_absolute_difference_as_percent_of_the_mean_size": 15.5, "mean_absolute_difference_in_changes_between_members_as_percent_of_their_mean_size": 16.4}, "r²SCAN-D4 against ωB97M-V": {"on_each_member's_sign": {"agree": 7, "disagree": 0, "too_close_to_tell": 1}, "on_each_pair's_order": {"agree": 27, "disagree": 0, "too_close_to_tell": 1}, "mean_difference": 0.825, "mean_absolute_difference_as_percent_of_the_mean_size": 15.7, "mean_absolute_difference_in_changes_between_members_as_percent_of_their_mean_size": 15.8}}}]}